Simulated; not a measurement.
{"formula": "RaAu2(SO4)4", "space_group": "C2/m", "property": "orbital make-up of the electronic states", "method": {"name": "r²SCAN, with Löwdin's projections of the states", "program": "our DFT code", "known_error": "In our tests on 61 crystals, our DFT code and VASP agreed within 0.05 eV on a centre and 1 point on a share nine times in ten, but another choice of orbitals often changes a share by 10 to 60% of itself, and typically moves a centre by 0.1 eV, or by 0.3 for an early metal's d and 0.7 for a metal's p."}, "notes": ["Our DFT code projects the states on free atoms' orbitals, made orthogonal by Löwdin's method, and our own script averages over energy, so counts and shares are approximate.", "A shell's centre is the mean energy of the middle 80% of its filled states, over all its element's atoms, and its marks are the means around their 10% and 90% points. Its count includes its share of the bonds, so a formally empty shell has one too.", "What a shell has below the lowest energy that is counted, as in the 2s bands of N, O and F, is left out, so its count can be short.", "Energies are from the valence-band top, and states are counted down to −12 eV. A shell may have gaps between its marks, so its centre is a mean and needn't be a level. Weight in a distant band can pull a mark far out, and the centre too.", "The shares of the highest filled and the lowest empty state are means over any states that are degenerate with them. Those within 0.3 eV can differ, since a flatter band nearby can outweigh that state.", "The rest of the states lies in shells that aren't named, such as most elements' outer s, or in no orbital, as between the atoms. Most metals' empty p shells aren't projected on, so their neighbours' counts and shares take in part of that weight.", "The empty d shell of Ra is projected on for the shares, and not for the counts.", "The d shell of Ra is wide enough to take in part of the neighbours' states, so its weight in the filled states can be too high.", "These states are calculated without spin–orbit coupling, which would split Au 5d.", "The remaining notes are on the crystal's structure and ground state.", "Nearly all the compounds of Ra from which the hull is built are copies of like elements' compounds, so a missing competing phase is likelier than usual.", "In our tests on compounds of Rh, Ir, Pd, Pt or Au with oxygen or a halogen, the gap in r²SCAN was typically 30 to 50% narrower than HSE06's, which may itself be too wide."], "values": {"filled_shells": {"Au 5d": {"electrons_per_atom": 8.9, "centre_eV": -3.41, "lower_mark_eV": -6.8, "upper_mark_eV": -1.3}, "S 3p": {"electrons_per_atom": 1.2, "centre_eV": -6.16, "lower_mark_eV": -8.4, "upper_mark_eV": -3.0}, "O 2p": {"electrons_per_atom": 4.8, "centre_eV": -3.08, "lower_mark_eV": -7.4, "upper_mark_eV": -0.6}}, "shares_within_0.3_eV_of_the_valence_band_top_percent": {"O 2p": 84, "Au 5d": 15, "the rest": 1}, "shares_within_0.3_eV_of_the_conduction_band_bottom_percent": {"O 2p": 51, "Au 5d": 40, "S 3p": 1, "the rest": 7}, "shares_of_the_highest_filled_state_percent": {"O 2p": 80, "Au 5d": 19, "the rest": 1}, "shares_of_the_lowest_empty_state_percent": {"O 2p": 49, "Au 5d": 40, "S 3p": 2, "Ra 6d": 1, "the rest": 8}}, "structure": {"cell": {"a": 9.905, "b": 9.169, "c": 9.385, "beta": 112.37}, "sites": [["Ra", "2a", 0, 0, 0], ["Au", "2c", 0, 0, 0.5], ["Au", "2d", 0, 0.5, 0.5], ["S", "8j", 0.1564, 0.2495, 0.7217], ["O", "8j", 0.0216, 0.3484, 0.6604], ["O", "8j", 0.1364, 0.1648, 0.8414], ["O", "8j", 0.1557, 0.1512, 0.5889], ["O", "8j", 0.2111, 0.1668, 0.2362]], "relaxed_in": "r²SCAN", "starting_structure": "a guess, made by putting other elements into another crystal's structure, with its cell estimated from like compounds, by learned potentials and a fit to DFT's volumes"}, "ground_state": {"method": "r²SCAN", "program": "our DFT code", "energy_above_hull_meV_per_atom": 0, "magnetic_order": "none"}, "run_times": {"this_property": ["Our DFT code, r²SCAN single point with density of states, 2 runs (23 atoms, 48 k-points, 567-point k-mesh for the density of states): 1.7 min each on 16 vCPUs (Intel Xeon).", "Of these, the runs added for the analysis of the shells (methods run: r²SCAN) used 27 vCPU-minutes.", "Of these, the runs added for the analysis of the band edges (methods run: r²SCAN) used 27 vCPU-minutes.", "A calculation may also rest on runs that weren't added for it."]}}